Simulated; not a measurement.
{"material": "I4₁/amd ZrSiO₄(100) on P4₂/mnm TiO₂(110)", "family": "junctions of semiconductors and insulators", "design": {"substrate": "TiO2", "film": "ZrSiO4", "fit": 1}, "method": "One abrupt interface between two stoichiometric slabs in vacuum, at 0 K, with the film strained to the substrate. Indices are on the axes of each space group's standard setting. Each crystal was relaxed beforehand in r²SCAN+rVV10 in VASP. The learned potential PET-MAD ranked its faces and endings, and with D3 chose the arrangement, and but for magnetic metals and some other magnets set the film's thinning and inner displacements and each slab's far face, which DFT holds as they are. r²SCAN+rVV10 in our DFT code (PAW, 480 eV, dipole correction) relaxed up to 6 Å on each side of the interface, and the same atoms of each slab alone, for up to three pairs of endings. The values are those of the pair with the highest work of separation less the cost of its two cuts, which is the potential's less what the bare slabs gain in DFT. Band edges are those of the unstrained bulk crystals in HSE06, plus any spin–orbit shift from r²SCAN in VASP, lined up by the atoms' potentials in each slab's middle, and followed to the interface along any field there.", "check_against_measurements": {"summary": "The valence offsets were compared with published measurements on 103 pairs, whatever face was measured, and the conduction offsets on 40, many of them derived from measured gaps. They were 0.91 and 0.93 eV off (root mean square). Half of the valence offsets were within 0.38 eV, but 19 missed by over 1 eV, and the worst by 3.9 eV. Sorted afterwards, those with a face that is said to be made neutral by a partly filled plane, or with a warning of a field, did no better than predicting no change, and those with a gap of over 6 eV were about 1.2 eV off. The work and the dipole are unchecked. About a fifth of the library was added after this comparison: most of its magnets, ordered alloys and semimetals, every crystal of over 24 atoms, and those with Pr, Nd or a noble gas.", "properties": {"valence offset": {"bar": "missed, with a mean error in a change of 0.92 eV, against a bar of 0.35 and 1.76 for predicting no change", "least_change_taken_as_resolved": "0.95 eV"}, "conduction offset": {"bar": "missed, with a mean error in a change of 0.70 eV, against a bar of 0.35 and 1.42 for predicting no change", "least_change_taken_as_resolved": "0.95 eV"}}}, "warnings": ["Nothing tests how far the two crystals would react in time, or whether this interface could be grown. Other faces, endings or oxygen contents can give very different values."], "substrate": {"formula": "TiO2", "space_group": "P4_2/mnm", "lattice_lengths_A": [4.587, 4.587, 2.957], "face": "(110)", "cells_in_the_ending": 1, "outer_planes_before_relaxing": "O, Ti₂O₂ at 1.3 Å, O at 2.5 Å", "on_the_relaxed_bare_face": "each element's outermost atom lies at a depth of 0.0 Å for O and 1.1 Å for Ti", "hse06_gap_eV": 3.37, "r2scan_rvv10_gap_without_spin_orbit_coupling_eV": 2.21, "spin_orbit_coupling_included": false, "bare_ionisation_energy_eV": 8.07, "bare_electron_affinity_eV": 4.69}, "film": {"formula": "ZrSiO4", "space_group": "I4_1/amd", "lattice_lengths_A": [6.605, 6.605, 5.99], "face": "(100)", "cells_in_the_ending": 1, "outer_planes_before_relaxing": "O₂, Zr₂Si₂O₄ at 1.2 Å, O₂ at 2.4 Å", "on_the_relaxed_bare_face": "each element's outermost atom lies at a depth of 0.0 Å for O, 1.1 Å for Si and 1.2 Å for Zr", "note": "The lattice lengths are the unstrained crystal's, and the bare levels the strained film's.", "hse06_gap_eV": 6.49, "r2scan_rvv10_gap_without_spin_orbit_coupling_eV": 5.27, "spin_orbit_coupling_included": true, "bare_ionisation_energy_eV": 9.1, "bare_electron_affinity_eV": 2.61}, "fit": "1 cell of ZrSiO₄(100) on 2 of TiO₂(110), with [001] along [001], in 38.4 Å² and 144 atoms; the film is strained by −1.2% and −1.8% in the plane and +1.0% along its normal", "values": {"valence_offset_eV": -1.59, "conduction_offset_eV": 1.52, "work_of_separation_J_per_m2": 0.69, "shortest_distance_across_A": 2.1, "interface_dipole_eV": -0.56, "alignment": "straddling (type I), with the lower conduction edge in TiO₂ and the higher valence edge in TiO₂"}, "standard_errors": {}, "definitions": {"valence_offset_eV": "The film's valence edge less the substrate's.", "conduction_offset_eV": "The film's conduction edge less the substrate's.", "work_of_separation_J_per_m2": "The energy to part the interface into two relaxed slabs, with the film still strained.", "shortest_distance_across_A": "The shortest distance between an atom of the substrate and one of the film.", "interface_dipole_eV": "How far joining raises the film's levels against the substrate's, from where a common vacuum level puts them."}, "search": ["the learned potential PET-MAD, with D3's dispersion, relaxed 32 placings, and has a work of separation of 0.79 J/m² for this one", "TiO₂ ends, before relaxing and in one cell of its face, in O, Ti₂O₂ at 1.3 Å, O at 2.5 Å", "ZrSiO₄ ends, before relaxing and in one cell of its face, in O₂, Zr₂Si₂O₄ at 1.2 Å, O₂ at 2.4 Å"], "other_endings": [], "bonding": "shortest distance across 2.10 Å (O–Ti, the film's atom first); contacts within 1.17 times their covalent radii and 0.7 Å of both atoms' shortest: O–Ti 5.2 per nm² at 2.10–2.11 Å, Zr–O 2.6 per nm² at 2.11 Å", "structure": {"cell_A": [[5.915, 0.0, 0.0], [0.0, 6.488, 0.0], [0.0, 0.0, 51.84]], "symbols": "O Ti Ti O O O O Ti Ti O O O O Ti Ti O O O O Ti Ti O O O O Ti Ti O O O O Ti Ti O O O O Ti Ti O O O O Ti Ti O O O O Ti Ti O O O O Ti Ti O O O O Ti Ti O O O O Ti Ti O O O O O Zr Zr Si Si O O O O O O O O Zr Zr Si Si O O O O O O O O Zr Zr Si Si O O O O O O O O Zr Zr Si Si O O O O O O O O Zr Zr Si Si O O O O O O O O Zr Zr Si Si O O O O O O", "substrate_atoms": 72, "positions_from_the_learned_potential_A": [[0.01, 6.48, 6.51], [0.0, 3.24, 7.96], [1.5, 0.0, 7.57], [1.48, 2.03, 7.64], [1.48, 4.46, 7.64], [0.0, 0.0, 9.05], [0.0, 3.24, 9.76], [0.01, 6.49, 10.9], [1.48, 3.24, 11.12], [1.48, 5.19, 11.01], [1.48, 1.3, 11.01], [0.0, 3.24, 12.29], [0.0, 0.0, 13.0], [0.0, 3.24, 14.27], [1.48, 0.0, 14.27], [1.48, 1.97, 14.27], [1.48, 4.51, 14.27], [0.0, 0.0, 15.54], [0.0, 3.24, 16.24], [0.0, 0.0, 17.51], [1.48, 3.24, 17.51], [1.48, 5.22, 17.51], [1.48, 1.27, 17.51], [0.0, 3.24, 18.78], [0.0, 0.0, 19.49], [5.89, 3.31, 20.85], [1.35, 0.04, 20.84], [1.51, 1.96, 20.79], [1.48, 4.51, 20.71], [0.04, 0.04, 22.1], [0.06, 3.37, 22.71], [0.02, 0.37, 24.18], [1.47, 3.25, 24.34], [1.44, 5.2, 24.22], [1.72, 1.18, 24.05], [5.81, 2.39, 24.88], [2.97, 6.48, 6.51], [2.96, 3.24, 7.96], [4.45, 0.0, 7.57], [4.44, 2.03, 7.64], [4.44, 4.46, 7.64], [2.96, 0.0, 9.05], [2.96, 3.24, 9.76], [2.97, 6.49, 10.9], [4.44, 3.24, 11.12], [4.44, 5.19, 11.01], [4.44, 1.3, 11.01], [2.96, 3.24, 12.29], [2.96, 0.0, 13.0], [2.96, 3.24, 14.27], [4.44, 0.0, 14.27], [4.44, 1.97, 14.27], [4.44, 4.51, 14.27], [2.96, 0.0, 15.54], [2.96, 3.24, 16.24], [2.96, 0.0, 17.51], [4.44, 3.24, 17.51], [4.44, 5.22, 17.51], [4.44, 1.27, 17.51], [2.96, 3.24, 18.78], [2.96, 0.0, 19.49], [2.91, 3.27, 20.79], [4.38, 0.05, 20.62], [4.42, 1.96, 20.82], [4.44, 4.51, 20.75], [2.95, 6.31, 21.94], [2.92, 3.32, 22.79], [2.97, 6.21, 23.73], [4.43, 3.25, 23.91], [4.52, 5.21, 24.27], [4.23, 1.13, 23.89], [3.17, 3.22, 25.36], [3.16, 3.46, 45.33], [4.16, 0.22, 45.33], [5.83, 0.21, 44.09], [1.5, 3.46, 44.09], [4.35, 3.46, 44.26], [2.98, 0.21, 44.26], [5.49, 4.63, 44.27], [1.84, 5.53, 44.28], [5.49, 2.28, 44.27], [1.84, 1.39, 44.27], [3.92, 0.21, 42.9], [3.41, 3.46, 42.9], [0.36, 0.22, 42.04], [1.05, 3.46, 42.04], [2.95, 3.46, 40.82], [4.38, 0.22, 40.82], [1.42, 0.22, 40.82], [5.91, 3.46, 40.82], [2.49, 1.42, 40.81], [4.83, 2.25, 40.81], [2.49, 5.5, 40.81], [4.84, 4.66, 40.81], [1.03, 3.46, 39.59], [0.38, 0.22, 39.59], [3.34, 3.46, 38.71], [3.99, 0.22, 38.72], [5.89, 0.22, 37.48], [1.44, 3.46, 37.48], [4.38, 3.46, 37.48], [2.94, 0.22, 37.48], [5.46, 4.66, 37.48], [1.86, 5.51, 37.48], [5.46, 2.26, 37.48], [1.87, 1.42, 37.49], [3.99, 0.22, 36.25], [3.34, 3.46, 36.26], [0.38, 0.22, 35.38], [1.03, 3.46, 35.38], [2.93, 3.46, 34.15], [4.4, 0.22, 34.15], [1.43, 0.22, 34.15], [5.9, 3.46, 34.15], [2.51, 1.42, 34.15], [4.82, 2.26, 34.15], [2.51, 5.5, 34.15], [4.82, 4.66, 34.15], [1.03, 3.46, 32.92], [0.38, 0.22, 32.92], [3.34, 3.46, 32.04], [3.99, 0.22, 32.04], [5.9, 0.22, 30.83], [1.43, 3.46, 30.82], [4.37, 3.46, 30.81], [2.93, 0.22, 30.84], [5.44, 4.67, 30.81], [1.86, 5.51, 30.82], [5.45, 2.25, 30.81], [1.86, 1.42, 30.83], [3.97, 0.23, 29.6], [3.32, 3.46, 29.59], [0.39, 0.2, 28.69], [0.99, 3.48, 28.75], [2.88, 3.49, 27.43], [4.35, 0.25, 27.6], [1.35, 0.22, 27.37], [5.87, 3.5, 27.51], [2.44, 1.42, 27.39], [4.81, 2.26, 27.51], [2.52, 5.58, 27.34], [4.75, 4.67, 27.51], [1.06, 3.69, 26.37], [0.17, 0.17, 26.24]], "relaxed_positions_A": [[0.01, 6.48, 6.51], [0.0, 3.24, 7.96], [1.5, 0.0, 7.57], [1.48, 2.03, 7.64], [1.48, 4.46, 7.64], [0.0, 0.0, 9.05], [0.0, 3.24, 9.76], [0.01, 6.49, 10.9], [1.48, 3.24, 11.12], [1.48, 5.19, 11.01], [1.48, 1.3, 11.01], [0.0, 3.24, 12.29], [0.0, 0.0, 13.0], [0.0, 3.24, 14.27], [1.48, 0.0, 14.27], [1.48, 1.97, 14.27], [1.48, 4.51, 14.27], [0.0, 0.0, 15.54], [0.0, 3.24, 16.24], [0.0, 0.0, 17.51], [1.48, 3.24, 17.51], [1.48, 5.22, 17.51], [1.48, 1.27, 17.51], [0.0, 3.24, 18.78], [0.0, 0.0, 19.49], [5.93, 3.29, 20.83], [1.38, 0.05, 20.8], [1.5, 1.96, 20.77], [1.48, 4.52, 20.71], [0.04, 0.05, 22.1], [0.06, 3.37, 22.7], [0.02, 0.35, 24.14], [1.46, 3.24, 24.33], [1.43, 5.19, 24.2], [1.72, 1.16, 24.07], [5.81, 2.39, 24.87], [2.97, 6.48, 6.51], [2.96, 3.24, 7.96], [4.45, 0.0, 7.57], [4.44, 2.03, 7.64], [4.44, 4.46, 7.64], [2.96, 0.0, 9.05], [2.96, 3.24, 9.76], [2.97, 6.49, 10.9], [4.44, 3.24, 11.12], [4.44, 5.19, 11.01], [4.44, 1.3, 11.01], [2.96, 3.24, 12.29], [2.96, 0.0, 13.0], [2.96, 3.24, 14.27], [4.44, 0.0, 14.27], [4.44, 1.97, 14.27], [4.44, 4.51, 14.27], [2.96, 0.0, 15.54], [2.96, 3.24, 16.24], [2.96, 0.0, 17.51], [4.44, 3.24, 17.51], [4.44, 5.22, 17.51], [4.44, 1.27, 17.51], [2.96, 3.24, 18.78], [2.96, 0.0, 19.49], [2.95, 3.28, 20.77], [4.4, 0.05, 20.65], [4.42, 1.96, 20.8], [4.44, 4.52, 20.74], [2.95, 6.33, 21.95], [2.91, 3.31, 22.77], [2.97, 6.2, 23.74], [4.42, 3.23, 23.89], [4.52, 5.21, 24.26], [4.22, 1.13, 23.9], [3.18, 3.23, 25.34], [3.16, 3.45, 45.32], [4.16, 0.21, 45.32], [5.83, 0.21, 44.08], [1.5, 3.45, 44.08], [4.35, 3.45, 44.25], [2.98, 0.21, 44.25], [5.49, 4.63, 44.26], [1.84, 5.52, 44.26], [5.49, 2.28, 44.26], [1.84, 1.38, 44.26], [3.92, 0.21, 42.89], [3.41, 3.45, 42.89], [0.36, 0.21, 42.03], [1.05, 3.45, 42.03], [2.95, 3.45, 40.81], [4.38, 0.21, 40.81], [1.42, 0.21, 40.8], [5.91, 3.45, 40.8], [2.49, 1.42, 40.8], [4.83, 2.25, 40.8], [2.49, 5.49, 40.8], [4.84, 4.66, 40.8], [1.03, 3.45, 39.58], [0.38, 0.21, 39.58], [3.34, 3.45, 38.7], [3.99, 0.21, 38.7], [5.89, 0.21, 37.47], [1.44, 3.45, 37.47], [4.38, 3.45, 37.47], [2.94, 0.21, 37.47], [5.46, 4.65, 37.47], [1.86, 5.5, 37.47], [5.46, 2.25, 37.47], [1.87, 1.41, 37.47], [3.99, 0.21, 36.24], [3.34, 3.45, 36.24], [0.38, 0.21, 35.37], [1.03, 3.45, 35.37], [2.93, 3.45, 34.14], [4.4, 0.21, 34.14], [1.43, 0.21, 34.14], [5.9, 3.45, 34.14], [2.51, 1.41, 34.14], [4.82, 2.26, 34.14], [2.51, 5.5, 34.14], [4.82, 4.65, 34.14], [1.03, 3.45, 32.91], [0.38, 0.21, 32.91], [3.34, 3.45, 32.03], [3.99, 0.21, 32.03], [5.9, 0.21, 30.8], [1.43, 3.45, 30.8], [4.37, 3.45, 30.79], [2.93, 0.21, 30.83], [5.44, 4.66, 30.8], [1.86, 5.5, 30.81], [5.45, 2.24, 30.8], [1.86, 1.41, 30.81], [3.97, 0.22, 29.59], [3.32, 3.45, 29.57], [0.4, 0.19, 28.67], [0.99, 3.47, 28.74], [2.88, 3.48, 27.41], [4.35, 0.24, 27.57], [1.34, 0.21, 27.35], [5.86, 3.49, 27.49], [2.44, 1.42, 27.36], [4.81, 2.26, 27.49], [2.52, 5.57, 27.31], [4.75, 4.67, 27.5], [1.07, 3.68, 26.36], [0.16, 0.16, 26.23]], "largest_force_eV_per_A": 0.026}, "run_times": ["structure search with the learned potential PET-MAD and D3 (144 atoms): 476 s on 16 vCPUs (AMD EPYC).", "r²SCAN+rVV10 potentials and edges of a bulk crystal in our DFT code, 2 runs (6 to 12 atoms): 4 to 5 s each on 16 vCPUs (AMD EPYC).", "HSE06 band edges of a bulk crystal in our DFT code, 2 runs (6 to 12 atoms): 6 to 9 s each on 16 vCPUs (AMD EPYC).", "r²SCAN+rVV10 relaxation of a slab in our DFT code, 3 runs (72 to 144 atoms): 72 to 753 s each on 16 vCPUs (AMD EPYC, Intel Xeon).", "r²SCAN+rVV10 single point of a slab in our DFT code, 3 runs (72 to 144 atoms): 24 to 124 s each on 16 vCPUs (AMD EPYC)."]}